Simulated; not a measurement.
{"reaction": "Mo(N(CH3)2)4 + BCl3 → Mo(N(CH3)2)3Cl + BCl2N(CH3)2", "what": "Exchange of ligands in the gas: N(CH3)2 on Mo changes places with Cl on the B of BCl3.", "about": "One reaction of two uncharged molecules in the gas. The first is a precursor for atomic layer or chemical vapour deposition, a fragment of one or the product of its earlier exchanges, and the other a co-reactant, etchant, by-product or radical that it may meet. Such reactions run where doses overlap, and are only analogues of those on a surface. The reaction was listed by rule, so the same pair may react faster in another way, and its molecules may never have been made. Each is taken as a monomer, though some, such as BH3 and many of Al's, dimerise. Formulas show which atoms are joined, and no multiple bonds.", "method": {"program": "PySCF 2.15.1, in Gaussian basis sets with density fitting. Elements beyond Kr have scalar-relativistic core potentials, and lighter ones no relativity.", "search": "The learned potential OrbMol-v2 searched each molecule's shapes, conformers and spins. It sought the path from random guesses with the bonds half made, and by drawing the free molecules together, and followed each saddle down on both sides. Isomers of one complex are taken to interconvert freely.", "structures": "The lowest few forms of each molecule and the lowest path's saddles were relaxed in ωB97X-D3(BJ), in def2-TZVP with def2-SVP on C and H. So were that path's intermediates, and the reactants' complex and the deepest one where the potential binds them by over 34 kJ/mol, in one whole spin. That functional also gave the harmonic vibrations (by finite differences), the dipoles, the Mayer bond orders and the Hirshfeld charges, whose free atoms are spherical, spin-restricted Hartree–Fock ones. A structure that is marked as repeated is ωB97X-V's instead, as are its vibrations.", "energies": "Single points on those structures in def2-TZVPD, with no counterpoise correction. ωB97M-V is the main method, and each molecule has the spin that is lowest in it. Open shells are unrestricted, and so is a singlet saddle, pair's complex or molecule with a partly filled d shell, where ωB97X-D3(BJ) finds that lower. Those states were tested for stability only in that functional, from which the others start. The d⁰ molecules of Cr, Ru and Os were tested too, unless a doubt says otherwise, but are taken as open shells only where all four functionals prefer that by 8 kJ/mol or more, since exact exchange favours it. Other singlet molecules are restricted and untested. r²SCAN has no exact exchange, and usually puts barriers too low. Spin–orbit coupling is left out, but for the levels of free O, OH and halogen atoms, which are from separate first-order PBE0 runs in our DFT code.", "thermal_terms": "Ideal gases at 1 bar, of rigid rotors with unscaled harmonic vibrations, each in one conformer. The entropy of modes under about 100 cm⁻¹ is damped by Grimme's formula. All the methods share these terms.", "rates": "Transition-state theory from the free reactants over each saddle, with Eckart's tunnelling. That is in series with their meeting, as hard spheres 5 Å across, and with the products' parting, by detailed balance with such a meeting (or for a single product, with its falling apart at kT/h). They're forward rates, in the limit of high pressure, with any complex in a steady state. An error of 10 kJ/mol changes one eightfold at 300 °C. The shared entropies' error can be tenfold too, and isn't in the spread."}, "known_errors": ["Against measurements on small molecules, ωB97M-V missed three of our five marks. Its reaction enthalpies are off by 7 kJ/mol on average (8%) in 27 cases with no transition metal, which passed, and by 20 (24%) in 14 with one, which missed. Its 16 rates of abstraction are off threefold on average, which passed. Its 12 other rates are off twentyfold, and their changes between like cases by 106%, which missed. The worst are its only two of transition metals: Ti(NMe2)4 with NH3 is ten million times too slow, for no known reason, and Fe(CO)4 with H2, which changes spin, 20,000 times too fast. Its 20 activation energies are off by 7 kJ/mol (42%), which missed. In that order CCSD(T), which lacks that Ti case, is off by 6%, 16%, elevenfold, eightfold and 21%. Four more cases have no calculated rate. Nearly all the rates are of silanes and germanes, and none is of Mo, W, Ru, Rh or Ir, nor of an exchange between centres, a silylation, an addition to an oxo or a transfer of O.", "In 47 random cases with a rate, most of them small, a separate search from other random starts gave one over ten times higher in 1 (2%), by 300,000 times, and over ten times lower in 2.", "DFT refines only the potential's lowest saddle for a stage, unless that fails. "], "molecules": {"Mo(N(CH3)2)4": {"spin": "singlet", "reacting_bonds": ["Mo–N 1.93 Å, order 0.96"], "charges_e": ["Mo +0.64"], "dipole_D": 0.0, "symmetry_number": 4}, "BCl3": {"spin": "singlet", "reacting_bonds": ["B–Cl 1.74 Å, order 1.33"], "charges_e": ["B +0.16"], "dipole_D": 0.0, "symmetry_number": 6}, "Mo(N(CH3)2)3Cl": {"spin": "singlet", "other_spins_over_it_kJ_mol": {"triplet": {"ωB97M-V": 15.7, "PW6B95-D3(BJ)": 16.7, "PBE0-D3(BJ)": 8.4, "r²SCAN-D4": 3.2}}, "reacting_bonds": ["Mo–Cl 2.31 Å, order 0.95"], "charges_e": ["Mo +0.60"], "dipole_D": 3.88, "symmetry_number": 1}, "BCl2N(CH3)2": {"spin": "singlet", "reacting_bonds": ["B–N 1.39 Å, order 1.48"], "charges_e": ["B +0.16"], "dipole_D": 3.23, "symmetry_number": 2}}, "reaction_enthalpy_at_298_K_kJ_mol": {"ωB97M-V": -133.2, "PW6B95-D3(BJ)": -136.0, "PBE0-D3(BJ)": -131.0, "r²SCAN-D4": -129.7, "range": "6.3 kJ/mol, 5% of their mean size", "signs": "agree"}, "of_which_zero_point_kJ_mol": 7.5, "reaction_entropy_at_298_K_J_mol_K": 23.3, "ωB97M-V_reaction_free_energy_at_1_bar_kJ_mol": {"100 °C": -141.9, "200 °C": -144.4, "300 °C": -146.8, "400 °C": -149.2}, "paths": [{"whole_spin": "singlet", "tries": 124, "path": "The lowest found. A lower one may exist.", "stages": [{"no_barrier": "On the potential the free reactants can fall together into an intermediate with both the old and the new bonds with no barrier. ωB97X-D3(BJ) single points at 25 places on that approach, from +6 to -141 kJ/mol over those molecules in their lowest spins, show none over 4 kJ/mol, though one between two of them wouldn't show, and that functional and basis tend to bind more than ωB97M-V does."}, {"saddle_between": "an intermediate with both the old and the new bonds and the products' complex, by descents on the potential, whose saddle is like this one", "imaginary_mode_cm-1": "108i", "enthalpy_over_the_free_reactants_at_298_K_kJ_mol": {"ωB97M-V": -110.7, "PW6B95-D3(BJ)": -111.0, "PBE0-D3(BJ)": -97.8, "r²SCAN-D4": -94.0, "range": "17.0 kJ/mol, 16% of their mean size", "signs": "agree"}, "of_which_zero_point_kJ_mol": 12.3, "entropy_at_298_K_J_mol_K": -188.9, "parting": ["Mo–N 2.84 Å, order 0.08", "B–Cl 2.59 Å, order 0.21"], "forming": ["Mo–Cl 2.37 Å, order 0.83", "B–N 1.45 Å, order 1.17"], "charge_on_the_first_reactants_atoms_e": 0.26, "structure_Å": "Mo 0.00 0.00 0.00; C 1.25 0.35 -2.66; H 0.59 0.30 -3.55; H 2.16 0.90 -2.96; H 1.55 -0.68 -2.40; N 0.59 0.98 -1.53; C 0.21 2.35 -1.84; H -0.49 2.40 -2.70; H -0.28 2.81 -0.97; H 1.09 2.96 -2.10; C 1.78 -2.30 0.75; H 2.27 -2.90 -0.04; H 2.40 -2.39 1.66; H 0.80 -2.75 0.95; N 1.63 -0.93 0.32; C 2.94 -0.29 0.13; H 2.81 0.74 -0.22; H 3.51 -0.28 1.07; H 3.53 -0.84 -0.62; C -1.75 -2.24 2.17; H -2.21 -2.65 3.09; H -1.05 -2.99 1.78; H -2.54 -2.07 1.43; N -1.04 -0.99 2.45; C 0.06 -1.18 3.39; H 0.67 -0.27 3.44; H 0.69 -2.01 3.06; H -0.30 -1.41 4.41; C -1.47 -2.39 -1.19; H -2.43 -2.85 -0.89; H -0.66 -2.95 -0.70; H -1.36 -2.51 -2.28; N -1.42 -0.99 -0.81; C -2.41 -0.17 -1.49; H -3.43 -0.48 -1.23; H -2.31 0.89 -1.17; H -2.29 -0.21 -2.59; Cl -1.84 1.00 4.29; B -1.88 0.16 2.73; Cl -3.34 0.43 1.76; Cl -0.27 1.80 1.53"}], "lowest_complexes_found": [{"what": "an intermediate with both the old and the new bonds", "enthalpy_over_the_free_reactants_at_298_K_kJ_mol": {"ωB97M-V": -149.2, "PW6B95-D3(BJ)": -146.6, "PBE0-D3(BJ)": -137.0, "r²SCAN-D4": -129.0, "range": "20.2 kJ/mol, 14% of their mean size", "signs": "agree"}, "entropy_at_298_K_J_mol_K": -203.8, "parting": ["Mo–N 2.20 Å, order 0.45", "B–Cl 1.90 Å, order 0.90"], "forming": ["Mo–Cl 2.70 Å, order 0.40", "B–N 1.55 Å, order 0.87"], "charge_on_the_first_reactants_atoms_e": 0.27}]}], "rates": {"°C": [100, 200, 300, 400], "log10_rate_constant_cm3_per_molecule_and_s": {"ωB97M-V": [-9.6, -9.6, -9.5, -9.5], "PW6B95-D3(BJ)": [-9.6, -9.6, -9.5, -9.5], "PBE0-D3(BJ)": [-9.6, -9.6, -9.5, -9.5], "r²SCAN-D4": [-9.6, -9.6, -9.5, -9.5], "range": [0.0, 0.0, 0.0, 0.0]}, "ωB97M-V_log10_chance_per_collision": [0.0, 0.0, 0.0, 0.0], "ωB97M-V_limited_at_300_°C_by": "the reactants' meeting, so this is only a ceiling, and the need to line up can make the real rate far lower", "ωB97M-V_tunnelling_factor_at_the_highest_saddle": [1.0, 1.0, 1.0, 1.0]}, "doubts": ["Some of these results are doubtful; see the notes after them."], "notes_on_the_results": {"doubts": ["A complex mixes spins (⟨S²⟩ is 0.97 in ωB97M-V, for 0), so one determinant describes it poorly, and nothing was projected out.", "Its highest saddle lies below the free reactants in electronic energy, where transition-state theory overstates the rate."]}, "run_times": ["search over shapes, conformers and spins, with the learned potential OrbMol-v2, 2 runs (29 to 37 atoms): 168 to 236 s each on 16 vCPUs (AMD EPYC).", "ωB97X-D3(BJ) relaxations and vibrations, and single points in four functionals, in PySCF, 2 runs (29 to 37 atoms): 5,296 to 9,004 s each on 16 vCPUs (AMD EPYC, Intel Xeon).", "search over shapes, conformers and spins, with the learned potential OrbMol-v2, 2 runs (4 to 12 atoms): 11 to 26 s each on 4 vCPUs (AMD EPYC).", "ωB97X-D3(BJ) relaxations and vibrations, and single points in four functionals, in PySCF (4 atoms): 66 s on 4 vCPUs (AMD EPYC).", "ωB97X-D3(BJ) relaxations and vibrations, and single points in four functionals, in PySCF (12 atoms): 268 s on 8 vCPUs (AMD EPYC).", "search for a reaction's path, with the learned potential OrbMol-v2 (41 atoms): 3,088 s on 16 vCPUs (AMD EPYC).", "ωB97X-D3(BJ) single points along a path, in PySCF (41 atoms): 6,394 s on 32 vCPUs (AMD EPYC).", "ωB97X-D3(BJ) saddle search and vibrations, and single points in four functionals, in PySCF (41 atoms): 10,676 s on 32 vCPUs (AMD EPYC).", "ωB97X-D3(BJ) relaxation of a complex, its vibrations, and single points in four functionals, in PySCF, 2 runs (41 atoms): 25,817 to 41,895 s each on 32 vCPUs (AMD EPYC, Intel Xeon).", "ωB97X-V relaxation of a complex, its vibrations, and single points in four functionals, in PySCF (41 atoms): 42,492 s on 32 vCPUs (Intel Xeon)."]}